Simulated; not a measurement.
{"series": "On Ru(0001) with an adatom, one Ru atom takes one HCOO after another", "what_changes": "their number", "about": "These values are gathered from the members' own records, and the series may have further members that aren't given here. A pair of members is compared in the methods that have both. The methods disagree on it if two put it in opposite orders, each by more than any stated margin, and it's otherwise too close to tell if one is within that margin. Signs are counted likewise. A percentage is null where the mean size is within the margin. Agreement between methods doesn't show that they're right.", "quantities": [{"quantity": "the energy to take up the last ligand from its acid, in eV", "methods_and_checks": ["A model of a step in thermal atomic layer etching. Materials and reagents are varied systematically, so this pair needn't be a known or workable etch. Each value is the energy of its equation's right side less the left, so a large positive one is a very unfavourable step. What isn't in square brackets is a gas. Each gas is the one written molecule, though some would condense or form dimers, as those of Al and Ga do strongly. Plane-wave PAW DFT, with no zero-point terms. Learned potentials proposed the structures, r²SCAN+rVV10 converged them, and any other method is a single point on those. RPBE has no dispersion term, so can put a state that dispersion binds, as it does a large adsorbed molecule, far too high. This sort of step hasn't been checked against measurements on surfaces."], "members": [{"member": "1", "note": "[surface] + HCOOH → [Ru with 1 HCOO] + 0.5 H₂. Its own record lists a doubt.", "r²SCAN+rVV10": -1.56, "rev-vdW-DF2": -1.38, "RPBE": -0.7}, {"member": "2", "note": "[Ru with 1 HCOO] + HCOOH → [Ru with 2 HCOO] + 0.5 H₂. Its own record lists a doubt.", "r²SCAN+rVV10": -1.32, "rev-vdW-DF2": -1.06, "RPBE": -0.32}, {"member": "3", "note": "[Ru with 2 HCOO] + HCOOH → [Ru with 3 HCOO] + 0.5 H₂. By DFT, the surface with 3 HCOO on its Ru atom is metastable by about 0.6 eV. Its own record lists a doubt.", "r²SCAN+rVV10": -0.73, "rev-vdW-DF2": -0.62, "RPBE": 0.07}], "agreement": {"margin": 0.03, "all methods but RPBE": {"on_each_member's_sign": {"agree": 3, "disagree": 0}, "on_each_pair's_order": {"agree": 3, "disagree": 0}}, "all methods": {"on_each_member's_sign": {"agree": 2, "disagree": 1}, "on_each_pair's_order": {"agree": 3, "disagree": 0}}, "rev-vdW-DF2 against r²SCAN+rVV10": {"on_each_member's_sign": {"agree": 3, "disagree": 0}, "on_each_pair's_order": {"agree": 3, "disagree": 0}, "mean_difference": 0.183, "mean_absolute_difference_as_percent_of_the_mean_size": 15.2, "mean_absolute_difference_in_changes_between_members_as_percent_of_their_mean_size": 18.1}, "RPBE against r²SCAN+rVV10": {"on_each_member's_sign": {"agree": 2, "disagree": 1}, "on_each_pair's_order": {"agree": 3, "disagree": 0}, "mean_difference": 0.887, "mean_absolute_difference_as_percent_of_the_mean_size": 73.7, "mean_absolute_difference_in_changes_between_members_as_percent_of_their_mean_size": 24.1}}}, {"quantity": "the energy for the atom to leave with its ligands, in eV", "methods_and_checks": ["A model of a step in thermal atomic layer etching. Materials and reagents are varied systematically, so this pair needn't be a known or workable etch. Each value is the energy of its equation's right side less the left, so a large positive one is a very unfavourable step. What isn't in square brackets is a gas. Each gas is the one written molecule, though some would condense or form dimers, as those of Al and Ga do strongly. Plane-wave PAW DFT, with no zero-point terms. Learned potentials proposed the structures, r²SCAN+rVV10 converged them, and any other method is a single point on those. RPBE has no dispersion term, so can put a state that dispersion binds, as it does a large adsorbed molecule, far too high. This sort of step hasn't been checked against measurements on surfaces."], "members": [{"member": "1", "note": "[Ru with 1 HCOO] → [flat surface] + Ru(HCOO). Its own record lists a doubt.", "r²SCAN+rVV10": 5.45, "rev-vdW-DF2": 5.69, "RPBE": 4.22}, {"member": "2", "note": "[Ru with 2 HCOO] → [flat surface] + Ru(HCOO)₂. Its own record lists a doubt.", "r²SCAN+rVV10": 4.53, "rev-vdW-DF2": 4.48, "RPBE": 2.71}, {"member": "3", "note": "[Ru with 3 HCOO] → [flat surface] + Ru(HCOO)₃. By DFT, the surface with 3 HCOO on its Ru atom is metastable by about 0.6 eV. Its own record lists a doubt.", "r²SCAN+rVV10": 4.19, "rev-vdW-DF2": 3.96, "RPBE": 2.01}], "agreement": {"margin": 0.03, "all methods but RPBE": {"on_each_member's_sign": {"agree": 3, "disagree": 0}, "on_each_pair's_order": {"agree": 3, "disagree": 0}}, "all methods": {"on_each_member's_sign": {"agree": 3, "disagree": 0}, "on_each_pair's_order": {"agree": 3, "disagree": 0}}, "rev-vdW-DF2 against r²SCAN+rVV10": {"on_each_member's_sign": {"agree": 3, "disagree": 0}, "on_each_pair's_order": {"agree": 3, "disagree": 0}, "mean_difference": -0.0133, "mean_absolute_difference_as_percent_of_the_mean_size": 3.7, "mean_absolute_difference_in_changes_between_members_as_percent_of_their_mean_size": 37.3}, "RPBE against r²SCAN+rVV10": {"on_each_member's_sign": {"agree": 3, "disagree": 0}, "on_each_pair's_order": {"agree": 3, "disagree": 0}, "mean_difference": -1.74, "mean_absolute_difference_as_percent_of_the_mean_size": 36.9, "mean_absolute_difference_in_changes_between_members_as_percent_of_their_mean_size": 75.4}}}, {"quantity": "the energy of the whole removal from this site, in eV", "methods_and_checks": ["A model of a step in thermal atomic layer etching. Materials and reagents are varied systematically, so this pair needn't be a known or workable etch. Each value is the energy of its equation's right side less the left, so a large positive one is a very unfavourable step. What isn't in square brackets is a gas. Each gas is the one written molecule, though some would condense or form dimers, as those of Al and Ga do strongly. Plane-wave PAW DFT, with no zero-point terms. Learned potentials proposed the structures, r²SCAN+rVV10 converged them, and any other method is a single point on those. RPBE has no dispersion term, so can put a state that dispersion binds, as it does a large adsorbed molecule, far too high. This sort of step hasn't been checked against measurements on surfaces."], "members": [{"member": "1", "note": "[surface] + HCOOH → [flat surface] + Ru(HCOO) + 0.5 H₂. Its own record lists a doubt.", "r²SCAN+rVV10": 3.88, "rev-vdW-DF2": 4.31, "RPBE": 3.52}, {"member": "2", "note": "[surface] + 2 HCOOH → [flat surface] + Ru(HCOO)₂ + H₂. Its own record lists a doubt.", "r²SCAN+rVV10": 1.65, "rev-vdW-DF2": 2.04, "RPBE": 1.69}, {"member": "3", "note": "[surface] + 3 HCOOH → [flat surface] + Ru(HCOO)₃ + 1.5 H₂. Its own record lists a doubt.", "r²SCAN+rVV10": 0.58, "rev-vdW-DF2": 0.89, "RPBE": 1.07}], "agreement": {"margin": 0.03, "all methods but RPBE": {"on_each_member's_sign": {"agree": 3, "disagree": 0}, "on_each_pair's_order": {"agree": 3, "disagree": 0}}, "all methods": {"on_each_member's_sign": {"agree": 3, "disagree": 0}, "on_each_pair's_order": {"agree": 3, "disagree": 0}}, "rev-vdW-DF2 against r²SCAN+rVV10": {"on_each_member's_sign": {"agree": 3, "disagree": 0}, "on_each_pair's_order": {"agree": 3, "disagree": 0}, "mean_difference": 0.377, "mean_absolute_difference_as_percent_of_the_mean_size": 18.5, "mean_absolute_difference_in_changes_between_members_as_percent_of_their_mean_size": 3.6}, "RPBE against r²SCAN+rVV10": {"on_each_member's_sign": {"agree": 3, "disagree": 0}, "on_each_pair's_order": {"agree": 3, "disagree": 0}, "mean_difference": 0.0567, "mean_absolute_difference_as_percent_of_the_mean_size": 14.6, "mean_absolute_difference_in_changes_between_members_as_percent_of_their_mean_size": 25.8}}}, {"quantity": "the energy of the whole removal from the bulk crystal, in eV", "methods_and_checks": ["A model of a step in thermal atomic layer etching. Materials and reagents are varied systematically, so this pair needn't be a known or workable etch. Each value is the energy of its equation's right side less the left, so a large positive one is a very unfavourable step. What isn't in square brackets is a gas. Each gas is the one written molecule, though some would condense or form dimers, as those of Al and Ga do strongly. Plane-wave PAW DFT, with no zero-point terms. Learned potentials proposed the structures, r²SCAN+rVV10 converged them, and any other method is a single point on those. RPBE has no dispersion term, so can put a state that dispersion binds, as it does a large adsorbed molecule, far too high. This sort of step hasn't been checked against measurements on surfaces."], "members": [{"member": "1", "note": "[Ru's share of the crystal] + HCOOH → Ru(HCOO) + 0.5 H₂. Its own record lists a doubt.", "r²SCAN+rVV10": 5.61, "rev-vdW-DF2": 6.04, "RPBE": 5.11}, {"member": "2", "note": "[Ru's share of the crystal] + 2 HCOOH → Ru(HCOO)₂ + H₂. Its own record lists a doubt.", "r²SCAN+rVV10": 3.38, "rev-vdW-DF2": 3.77, "RPBE": 3.28}, {"member": "3", "note": "[Ru's share of the crystal] + 3 HCOOH → Ru(HCOO)₃ + 1.5 H₂. Its own record lists a doubt.", "r²SCAN+rVV10": 2.31, "rev-vdW-DF2": 2.62, "RPBE": 2.66}], "agreement": {"margin": 0.03, "all methods but RPBE": {"on_each_member's_sign": {"agree": 3, "disagree": 0}, "on_each_pair's_order": {"agree": 3, "disagree": 0}}, "all methods": {"on_each_member's_sign": {"agree": 3, "disagree": 0}, "on_each_pair's_order": {"agree": 3, "disagree": 0}}, "rev-vdW-DF2 against r²SCAN+rVV10": {"on_each_member's_sign": {"agree": 3, "disagree": 0}, "on_each_pair's_order": {"agree": 3, "disagree": 0}, "mean_difference": 0.377, "mean_absolute_difference_as_percent_of_the_mean_size": 10.0, "mean_absolute_difference_in_changes_between_members_as_percent_of_their_mean_size": 3.6}, "RPBE against r²SCAN+rVV10": {"on_each_member's_sign": {"agree": 3, "disagree": 0}, "on_each_pair's_order": {"agree": 3, "disagree": 0}, "mean_difference": -0.0833, "mean_absolute_difference_as_percent_of_the_mean_size": 8.4, "mean_absolute_difference_in_changes_between_members_as_percent_of_their_mean_size": 25.8}}}]}